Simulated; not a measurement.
{"formula": "LaGaAl", "space_group": "C2/m", "property": "orbital make-up of the electronic states", "method": {"name": "r²SCAN, with Löwdin's projections of the states", "program": "our DFT code", "known_error": "In our tests on 61 crystals, our DFT code and VASP agreed within 0.05 eV on a centre and 1 point on a share nine times in ten, but another choice of orbitals often changes a share by 10 to 60% of itself, and typically moves a centre by 0.1 eV, or by 0.3 for an early metal's d and 0.7 for a metal's p."}, "notes": ["Our DFT code projects the states on free atoms' orbitals, made orthogonal by Löwdin's method, and our own script averages over energy, so counts and shares are approximate.", "A shell's centre is the mean energy of the middle 80% of its filled states, over all its element's atoms, and its marks are the means around their 10% and 90% points. Its count includes its share of the bonds, so a formally empty shell has one too.", "Energies are from the Fermi level, and states are counted down to −12 eV, or −17 for La 5d, Ga 4s, Ga 4p and Al 3p. A shell may have gaps between its marks, so its centre is a mean and needn't be a level. Weight in a distant band can pull a mark far out, and the centre too.", "Densities of states are of both spins, and are converged to about 5%, except beside narrow peaks and in dips. Those at the Fermi level are averaged over about 0.1 eV, so beside a steep edge they take in its tail.", "The rest of the states lies in shells that aren't named, such as most elements' outer s, or in no orbital, as between the atoms. Most metals' empty p shells aren't projected on, so their neighbours' counts and shares take in part of that weight.", "The d shell of La is wide enough to take in part of the neighbours' states, so its weight in the filled states and at the Fermi level can be too high.", "The f shell of La is empty in the free atom, so its count is mixed in from other states, and its weight in the filled states and at the Fermi level depends much on the projection."], "values": {"filled_shells": {"La 5d": {"electrons_per_atom": 2.2, "centre_eV": -2.01, "lower_mark_eV": -6.1, "upper_mark_eV": -0.3}, "La 4f": {"electrons_per_atom": 0.1, "centre_eV": -1.44, "lower_mark_eV": -4.3, "upper_mark_eV": -0.2}, "Ga 4s": {"electrons_per_atom": 1.1, "centre_eV": -6.43, "lower_mark_eV": -8.4, "upper_mark_eV": -2.9}, "Ga 4p": {"electrons_per_atom": 2.1, "centre_eV": -2.32, "lower_mark_eV": -5.9, "upper_mark_eV": -0.7}, "Al 3p": {"electrons_per_atom": 2.0, "centre_eV": -2.83, "lower_mark_eV": -7.1, "upper_mark_eV": -0.8}}, "states_at_the_fermi_level_per_eV_per_atom": 0.44, "mean_states_per_eV_per_atom_in_ranges_from_the_fermi_level": {"−1.5 to 0 eV": 0.56, "−0.3 to 0 eV": 0.4, "0 to 0.3 eV": 0.43, "0 to 1.5 eV": 0.64}, "shares_at_the_fermi_level_percent": {"La 5d": 51, "Ga 4p": 20, "Al 3p": 14, "La 4f": 6, "Ga 4s": 2, "the rest": 7}, "states_at_the_fermi_level_per_eV_per_atom_of_its_element": {"La 5d": 0.67, "La 4f": 0.079, "Ga 4s": 0.031, "Ga 4p": 0.26, "Al 3p": 0.18}}, "structure": {"cell": {"a": 10.926, "b": 4.377, "c": 7.335, "beta": 126.97}, "sites": [["La", "4i", 0.0571, 0, 0.3271], ["Ga", "4i", 0.3086, 0, 0.2443], ["Al", "4i", 0.3488, 0, 0.9145]], "relaxed_in": "r²SCAN", "starting_structure": "a guess, made by putting other elements into another crystal's structure, and relaxing or resizing it with learned potentials"}, "ground_state": {"method": "r²SCAN", "program": "our DFT code", "energy_above_hull_meV_per_atom": 62, "magnetic_order": "none"}, "notes_on_the_results": {"notes": ["Within 1.5 eV of the Fermi level the density of states, per eV and atom and averaged over about 0.1 eV, is highest (1.06) at the upper end of that range. Within 1.5 eV of the Fermi level it is lowest (0.36) at −0.25 eV.", "The remaining notes are on the crystal's structure and ground state.", "The crystal lies 62 meV per atom above another structure of this formula, one built by analogy with a form of NdGaAl, in space group P-6m2."]}, "run_times": {"this_property": ["Our DFT code, r²SCAN single point with density of states (6 atoms, 10×10×10 k-mesh, 18×18×18 k-mesh for the density of states): 85 s on 16 vCPUs (Intel Xeon)."]}}